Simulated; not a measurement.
{"material": "R-3m Bi(0001) on Fm-3m ThO₂(111)", "family": "metals on semiconductors and insulators", "design": {"substrate": "ThO2", "film": "Bi", "fit": 1}, "method": "One abrupt interface between two stoichiometric slabs in vacuum, at 0 K, with the film strained to the substrate. Indices are on the axes of each space group's standard setting. Each crystal was relaxed beforehand in r²SCAN+rVV10 in VASP. The learned potential PET-MAD ranked its faces and endings, and with D3 chose the arrangement, and but for magnetic metals and some other magnets set the film's thinning and inner displacements and each slab's far face, which DFT holds as they are. r²SCAN+rVV10 in our DFT code (PAW, 480 eV, dipole correction) relaxed up to 6 Å on each side of the interface, and the same atoms of each slab alone, for up to three pairs of endings. The values are those of the pair with the highest work of separation less the cost of its two cuts, which is the potential's less what the bare slabs gain in DFT. Band edges are those of the unstrained bulk crystals in HSE06, plus any spin–orbit shift from r²SCAN in VASP, lined up by the atoms' potentials in each slab's middle, and followed to the interface along any field there.", "check_against_measurements": {"summary": "The barriers were compared with published measurements on 249 pairs, whatever face was measured and with a pair's two barriers related by its measured gap, and were 0.45 eV off for electrons and 0.53 for holes (root mean square), with the largest misses on wide gaps. Their differences between two substrates under one metal beat predicting none, though for electrons only narrowly without the gaps of over 5 eV, but those between two metals on one substrate didn't: they were 0.44 eV off against 0.38, though 70% of those measured at 0.2 eV or more had the right sign. The works were compared with those of 62 pairs, mostly from liquid drops on ceramics or glass and then raised by 28% (the median by which the solid metals' calculated surface energies exceed their liquids' measured surface tensions), and were 0.76 J/m² too high on average, most of all on nitrides, SiC and diamond, and their differences were worse than predicting none (1.04 against 0.54 J/m²). The dipole is unchecked. Where two metals' barriers were calculated to differ by 0.65 eV or more, the measured difference was typically a third of that, so a ranking of metals is the calculation's, and may not hold in real contacts. The 25 electron barriers that were calculated at 0.6 eV or less, with 1.5 eV or more for holes, were 0.5 eV too low on average. About a fifth of the library was added after this comparison: most of its magnets, ordered alloys and semimetals, every crystal of over 24 atoms, and those with Pr, Nd or a noble gas. Eleven electron barriers with those metals, seven of them Cr's, were then 0.77 eV off, or 0.43 without Cr on BN, which was 2.2 eV too low. Three more were stopped unfinished.", "properties": {"electron barrier": {"bar": "missed, with an error in a change of substrate of 0.63 eV, against a bar of 0.40 and 1.31 for predicting no change", "least_change_taken_as_resolved": "0.65 eV"}, "hole barrier": {"bar": "missed, with an error in a change of substrate of 0.80 eV, against a bar of 0.40 and 1.71 for predicting no change", "least_change_taken_as_resolved": "0.8 eV"}}, "failed": {"a barrier's change between two metals on one substrate": "an error of 0.44 eV, against a bar of 0.40 and 0.38 for predicting no change", "work of separation": "an error in a change of 1.04 J/m², against a bar of 0.45 and 0.54 for predicting no change"}}, "known_limit": "Against measurements of liquid metals on crystals with a gap, this method's works of separation did worse than predicting no change. They are those of ideal, clean faces, and can be many times the measured ones, above all on diamond, SiC and nitrides. Our DFT code often warns that a k-mesh, which is shifted off Γ, lacks the crystal's symmetry. For 107 bulk crystals with that warning, the HSE06 gaps were within 0.1 eV of VASP's. Its effect on the slabs is untested.", "warnings": ["Nothing tests how far the two crystals would react in time, or whether this interface could be grown. Other faces, endings or oxygen contents can give very different values."], "caution": "Some of these results are doubtful; see the notes after them.", "substrate": {"formula": "ThO2", "space_group": "Fm-3m", "lattice_lengths_A": [5.59, 5.59, 5.59], "face": "(111)", "cells_in_the_ending": 1, "outer_planes_before_relaxing": "O, Th at 0.8 Å, O at 1.6 Å", "on_the_relaxed_bare_face": "each element's outermost atom lies at a depth of 0.0 Å for O and 0.8 Å for Th", "hse06_gap_eV": 6.03, "r2scan_rvv10_gap_without_spin_orbit_coupling_eV": 4.88, "spin_orbit_coupling_included": true, "bare_ionisation_energy_eV": 6.94, "bare_electron_affinity_eV": 0.91}, "film": {"formula": "Bi", "space_group": "R-3m", "lattice_lengths_A": [4.524, 4.524, 12.052], "face": "(0001)", "cells_in_the_ending": 1, "outer_planes_before_relaxing": "Bi, Bi at 1.6 Å", "note": "The lattice lengths are the unstrained crystal's, and the bare levels the strained film's.", "bare_work_function_eV": 4.18}, "fit": "3 cells of Bi(0001) on 4 of ThO₂(111), with [1-100] along [10-1], in 54.1 Å² and 90 atoms; the film is strained by +0.9% and +0.9% in the plane and −1.0% along its normal", "values": {"electron_barrier_eV": 3.04, "hole_barrier_eV": 2.99, "work_of_separation_J_per_m2": 0.36, "shortest_distance_across_A": 3.16, "interface_dipole_eV": 0.23}, "standard_errors": {}, "definitions": {"electron_barrier_eV": "The substrate's conduction edge less the Fermi level.", "hole_barrier_eV": "The Fermi level less the substrate's valence edge.", "work_of_separation_J_per_m2": "The energy to part the interface into two relaxed slabs, with the film still strained.", "shortest_distance_across_A": "The shortest distance between an atom of the substrate and one of the film.", "interface_dipole_eV": "How far joining raises the film's levels against the substrate's, from where a common vacuum level puts them."}, "search": ["the learned potential PET-MAD, with D3's dispersion, relaxed 32 placings, and has a work of separation of 0.41 J/m² for this one", "ThO₂ ends, before relaxing and in one cell of its face, in O, Th at 0.8 Å, O at 1.6 Å", "Bi ends, before relaxing and in one cell of its face, in Bi, Bi at 1.6 Å"], "other_endings": [], "bonding": "shortest distance across 3.16 Å (Bi–O, the film's atom first); contacts within 1.17 times their covalent radii and 0.7 Å of both atoms' shortest: Bi–Th 5.5 per nm² at 3.78–3.80 Å", "structure": {"cell_A": [[7.905, 0.0, 0.0], [-3.952, 6.846, 0.0], [0.0, 0.0, 43.2]], "symbols": "O Th O O Th O O Th O O Th O O Th O O Th O O Th O O Th O O Th O O Th O O Th O O Th O O Th O O Th O O Th O O Th O O Th O O Th O O Th O O Th O O Th O O Th O O Th O O Th O Bi Bi Bi Bi Bi Bi Bi Bi Bi Bi Bi Bi Bi Bi Bi Bi Bi Bi", "substrate_atoms": 72, "positions_from_the_learned_potential_A": [[7.9, 0.0, 6.55], [1.97, 1.14, 7.28], [-0.0, 2.28, 8.12], [1.98, 1.14, 9.63], [-0.0, 2.28, 10.45], [-3.95, 6.85, 11.27], [0.0, 2.28, 12.88], [-3.95, 6.85, 13.69], [1.98, 1.14, 14.5], [-3.95, 6.85, 16.11], [1.98, 1.14, 16.92], [0.0, 2.28, 17.72], [1.98, 1.14, 19.34], [0.0, 2.28, 20.16], [-3.95, 6.84, 20.97], [0.0, 2.27, 22.49], [0.01, 0.01, 23.35], [1.98, 1.14, 24.02], [5.92, 3.42, 6.55], [-0.0, 4.56, 7.28], [-1.98, 5.71, 8.12], [0.0, 4.56, 9.63], [-1.98, 5.7, 10.45], [-1.98, 3.42, 11.27], [-1.98, 5.7, 12.88], [-1.98, 3.42, 13.69], [0.0, 4.56, 14.5], [-1.98, 3.42, 16.11], [-0.0, 4.56, 16.92], [-1.98, 5.7, 17.72], [-0.0, 4.56, 19.34], [-1.97, 5.71, 20.16], [-1.98, 3.42, 20.97], [-1.95, 5.71, 22.49], [-1.97, 3.42, 23.32], [0.02, 4.53, 24.02], [3.95, 0.0, 6.55], [5.93, 1.14, 7.28], [3.95, 2.28, 8.12], [5.93, 1.14, 9.63], [3.95, 2.28, 10.45], [0.0, 6.85, 11.27], [3.95, 2.28, 12.88], [0.0, 6.85, 13.69], [5.93, 1.14, 14.5], [0.0, 6.85, 16.11], [5.93, 1.14, 16.92], [3.95, 2.28, 17.72], [5.93, 1.14, 19.34], [3.95, 2.28, 20.16], [3.96, 0.01, 20.96], [3.95, 2.29, 22.49], [-0.0, 6.83, 23.35], [5.9, 1.15, 24.02], [1.97, 3.42, 6.55], [3.95, 4.56, 7.28], [1.98, 5.71, 8.12], [3.95, 4.56, 9.63], [1.97, 5.7, 10.45], [1.98, 3.42, 11.27], [1.98, 5.7, 12.88], [1.98, 3.42, 13.69], [3.95, 4.56, 14.5], [1.98, 3.42, 16.11], [3.95, 4.56, 16.92], [1.98, 5.7, 17.72], [3.96, 4.56, 19.34], [1.98, 5.7, 20.17], [1.97, 3.42, 20.97], [1.98, 5.7, 22.5], [2.0, 3.42, 23.35], [3.98, 4.59, 24.02], [4.62, 1.12, 36.65], [1.98, 1.13, 35.07], [3.3, 3.41, 32.54], [4.62, 1.13, 30.97], [1.99, 5.7, 28.5], [3.18, 3.37, 26.93], [0.67, 3.4, 36.65], [5.94, 3.41, 35.07], [-0.65, 5.69, 32.54], [0.66, 3.41, 30.97], [1.99, 1.14, 28.62], [-0.62, 5.84, 26.93], [4.62, 5.69, 36.65], [1.98, 5.69, 35.07], [7.25, 1.13, 32.54], [4.62, 5.68, 30.97], [-1.96, 3.42, 28.29], [-0.54, 1.05, 26.93]], "relaxed_positions_A": [[7.9, 0.0, 6.55], [1.97, 1.14, 7.28], [-0.0, 2.28, 8.12], [1.98, 1.14, 9.63], [-0.0, 2.28, 10.45], [-3.95, 6.85, 11.27], [0.0, 2.28, 12.88], [-3.95, 6.85, 13.69], [1.98, 1.14, 14.5], [-3.95, 6.85, 16.11], [1.98, 1.14, 16.92], [0.0, 2.28, 17.72], [1.98, 1.14, 19.34], [-0.0, 2.28, 20.15], [-3.95, 6.84, 20.97], [-0.01, 2.27, 22.52], [0.01, -0.0, 23.34], [1.98, 1.14, 24.08], [5.92, 3.42, 6.55], [-0.0, 4.56, 7.28], [-1.98, 5.71, 8.12], [0.0, 4.56, 9.63], [-1.98, 5.7, 10.45], [-1.98, 3.42, 11.27], [-1.98, 5.7, 12.88], [-1.98, 3.42, 13.69], [0.0, 4.56, 14.5], [-1.98, 3.42, 16.11], [0.0, 4.56, 16.92], [-1.98, 5.7, 17.72], [-0.0, 4.56, 19.34], [-1.97, 5.7, 20.15], [-1.98, 3.42, 20.97], [-1.97, 5.7, 22.52], [-1.98, 3.42, 23.34], [0.01, 4.53, 24.09], [3.95, 0.0, 6.55], [5.93, 1.14, 7.28], [3.95, 2.28, 8.12], [5.93, 1.14, 9.63], [3.95, 2.28, 10.45], [0.0, 6.85, 11.27], [3.95, 2.28, 12.88], [0.0, 6.85, 13.69], [5.93, 1.14, 14.5], [0.0, 6.85, 16.11], [5.93, 1.14, 16.92], [3.95, 2.28, 17.72], [5.93, 1.14, 19.34], [3.95, 2.28, 20.15], [3.95, 0.0, 20.97], [3.95, 2.29, 22.52], [-0.0, 6.85, 23.34], [5.9, 1.15, 24.09], [1.97, 3.42, 6.55], [3.95, 4.56, 7.28], [1.98, 5.71, 8.12], [3.95, 4.56, 9.63], [1.97, 5.7, 10.45], [1.98, 3.42, 11.27], [1.98, 5.7, 12.88], [1.98, 3.42, 13.69], [3.95, 4.56, 14.5], [1.98, 3.42, 16.11], [3.95, 4.56, 16.92], [1.98, 5.7, 17.72], [3.95, 4.56, 19.34], [1.98, 5.7, 20.15], [1.97, 3.42, 20.97], [1.98, 5.7, 22.52], [1.97, 3.42, 23.34], [3.97, 4.59, 24.09], [4.64, 1.16, 36.65], [2.0, 1.16, 35.07], [3.32, 3.45, 32.53], [4.64, 1.16, 30.94], [1.98, 5.68, 28.49], [3.22, 3.32, 26.92], [0.69, 3.44, 36.65], [5.95, 3.44, 35.07], [-0.63, 5.73, 32.53], [0.68, 3.44, 30.94], [1.98, 1.12, 28.65], [-0.69, 5.77, 26.92], [4.64, 5.72, 36.65], [2.0, 5.73, 35.07], [7.27, 1.16, 32.53], [4.63, 5.71, 30.94], [-1.97, 3.41, 28.42], [-0.57, 1.09, 26.92]], "largest_force_eV_per_A": 0.017}, "notes_on_the_results": {"warnings": ["Bi has few states at its Fermi level, which its faces, strain or doping can therefore move, and it's calculated without spin–orbit coupling."]}, "run_times": ["structure search with the learned potential PET-MAD and D3 (90 atoms): 107 s on 16 vCPUs (Intel Xeon).", "r²SCAN+rVV10 potentials and edges of a bulk crystal in our DFT code (3 atoms): 4 s on 16 vCPUs (AMD EPYC).", "HSE06 band edges of a bulk crystal in our DFT code (3 atoms): 6 s on 16 vCPUs (AMD EPYC).", "r²SCAN+rVV10 relaxation of a slab in our DFT code, 3 runs (18 to 90 atoms): 27 to 184 s each on 16 vCPUs (AMD EPYC, Intel Xeon).", "r²SCAN+rVV10 single point of a slab in our DFT code, 2 runs (72 to 90 atoms): 104 to 782 s each on 60 vCPUs (Intel Xeon).", "r²SCAN+rVV10 single point of a slab in our DFT code (18 atoms): 53 s on 16 vCPUs (AMD EPYC)."]}